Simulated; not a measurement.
{"film": "amorphous In–Ga–Zn oxide (In:Ga:Zn = 2:2:1)", "defect": "an added N₂ molecule", "series": "N₂ molecules in amorphous In–Ga–Zn oxide (In:Ga:Zn = 2:2:1), from site to site", "method": "Plane-wave PAW DFT in our DFT code, at the one k-point (¼, ¼, ¼) and at the film's own fixed lattice. r²SCAN found the structures, with the middle of a smooth cutoff at 330 eV in the searches and then at 540 eV. HSE06, DD-PBE0 and HISS are single points at those structures, at 510 eV. DD-PBE0 has 1/ε∞ = 0.278 of exact exchange, by the film's calculated ε∞, and HISS is a double range-separated hybrid. An even number of electrons was relaxed without spin, and then tested for a lower magnetic state in r²SCAN, but not in the hybrids. \"HSE06, relaxed\" is no single point, but has each structure converged again in HSE06. At each charge DFT relaxed starting structures about the site. Where a first round of those gave a form of the wanted sort, with an even number of electrons, a learned potential proposed more. The lowest form of that sort was taken, which needn't be the lowest in the cell. Where hops were searched, it then settled, step by step, into any lower minimum that it reaches with its charge kept, either over less than 0.2 eV or, if that minimum is no hop away, by a way no higher than its lowest hop. The film wasn't annealed about it. Only whole, neutral N₂ was searched. The first starts lay within about 3.5 Å of the chosen O, and were followed wherever they relaxed to. No dispersion correction was added, which would lower a molecule's energy in the film. Its turning and rattling are treated as harmonic vibrations, which is crude in a wide void. A hop moves the defect by over 1.5 Å, or changes which anions are bonded to each other. It keeps its charge all the way, and in r²SCAN has a barrier back of at least 0.15 eV. Ways on which the charge leaves for a band weren't aimed at, and don't count. A hop may only cross the void that it's in, and leaving that can take several times as much, so the lowest doesn't show how mobile it is. It starts beside its cell's widest void, so the barriers to leaving that are probably higher than those between narrower places. A hop's barrier is r²SCAN's highest saddle over the start, with no zero-point energy or correction for images. Where it has several, those within 0.1 eV of that one were tested too, and some lower ones, as where its prefactor is large. Its rate adds the waiting time over any of them that lengthens the wait by a quarter or more in some method. An untested one may still be the slowest. A rate is along that one way, and counts no time in any minimum but the start. A hop's end may fall further. A single hop may be undone, so these aren't the activation energies of diffusion. Climbing-image nudged elastic bands (NEBs) ran towards the likeliest neighbouring minima. A saddle was sought at each hump, and any that converged was relaxed down both sides, until saddles, or NEBs with no hump, joined the two ends, or a few rounds had run. The lowest hops found are given, with each sort of end in turn. Rates are from harmonic transition-state theory with quantum modes and no thermal expansion, times Skodje and Truhlar's tunnelling factor for a parabolic barrier. A prefactor is one saddle's rate divided by exp(−barrier/kT), so it includes the zero-point energy, which the barrier leaves out. Every method's rate has r²SCAN's prefactor, in which any other mode within 15 cm⁻¹ of zero counts as 15. The modes are the whole cell's, at the lower cutoff. Structures and charges are r²SCAN's. A way that was still unjoined after a few rounds of NEBs was dropped, unless those put it under every joined hop, in which case more were run. In, Ga and Zn count as bonded to O, F or N within 2.65, 2.35 and 2.5 Å, and to Cl within 0.35 more. Two anions are bonded within 2.1 Å, or 2.3 with Cl. A metal's count of O leaves out an added O₂. Its bond to O is broken or made if it passes that length by 0.15 Å on both sides.", "film's_making": "The film is modelled by 8 cubic, periodic and stoichiometric cells of 168 atoms, with no surface and no hydrogen of their own. A learned potential cooled each from a melt, at 10 K/ps from 1,900 to 700 K, at no pressure. r²SCAN relaxed the cells to zero pressure, though a cube keeps a shear stress of about 1 GPa, and aged them: it put a vacancy (neutral, and +2) or a proton at each O, or a hydride beside each metal atom, relaxed, undid that and relaxed again, and kept any form that was over 0.04 eV lower with no O–O or metal–metal bond. A wider search can still find lower ones. A sputtered or ALD film isn't made so, and its structure may differ.", "known_errors": "At 14 sites of seven such defects in two compositions, r²SCAN's search was repeated with about twice the starts and paths. Two, of F and Cl in an O's place, found lower starts and hadn't ended. Of the others' 14 lowest barriers, eight stayed within 0.05 eV, and six fell, by 3 to 23%, so a lower hop is often missed. Converged again in cells four times as large, in r²SCAN at the lower cutoff, 13 barriers moved by 0.06 eV (root mean square; 4% of their mean), and one of them by about 20%. Another, which moves 26 atoms, didn't converge there. At the same structures, 94 r²SCAN barriers, none of them O₂'s, differed in VASP by 0.05 eV (root mean square; 4% of their mean), and the oxide ion's by 9%. Against the RPA at the same structures, 131 barriers of F, Cl, N₂ and the oxide ion differed by 8% in r²SCAN, 4% in HSE06, 5% in DD-PBE0 and 14% in HISS (root mean squares, over their mean of 1.3 eV). These defects' prefactors weren't tested, and nor was the harmonic approximation.", "lab_check": "We know of no measured barrier or rate that is surely this defect's, so these values are unchecked.", "cell": {"atoms": "In28 Ga28 Zn14 O98", "side_Å": 12.84, "film's_density_g/cm³": 5.88}, "site": "cell 3, site 99, an O that was chosen beside its cell's widest void", "charges": [{"charge": "0", "start": {"it_is": "an N₂ molecule", "bonds": ["N–N at 1.097 Å"], "its_anions": [{"atom": "N", "its_metals_(and_how_many_O_each_has)": "none", "Bader_charge_e": 0.01}, {"atom": "N", "its_metals_(and_how_many_O_each_has)": "none", "Bader_charge_e": -0.09}]}, "search": "24 relaxations at neighbouring places, 16 NEBs and 12 saddles, some of which may be the same", "hops": [{"hop": "N₂ moves to another place", "its_move_Å": 3.33, "saddles_on_the_way": 3, "film's_change": {"furthest_move": "N by 3.79 Å", "move_over_0.5_Å": "2 N, 3 O and 3 Zn", "bonds_broken": "2 Zn–O", "bonds_made": "1 In–O and 4 Zn–O"}, "saddle": {"its_unstable_mode_moves_most": "N", "bonds": ["N–N at 1.094 Å"], "its_anions": [{"atom": "N", "its_metals_(and_how_many_O_each_has)": "none", "Bader_charge_e": -0.06}, {"atom": "N", "its_metals_(and_how_many_O_each_has)": "none", "Bader_charge_e": 0.01}], "atoms_within_3.5_Å_of_the_moving_N_xyz": "N 0.00 0.00 0.00; N 0.09 0.02 -1.09; O 2.18 -1.37 -0.19; O -2.38 1.04 0.05; Ga 0.73 -2.48 -0.45; O 0.46 2.44 -0.98; Ga -1.22 2.42 -0.18; O -1.01 -2.32 -1.17; Zn 2.39 -0.46 1.82; O -2.35 -1.75 1.28; O 0.99 -0.98 3.06; Ga -3.08 -0.05 1.37; In -0.82 -1.93 2.72; O 0.50 -3.25 1.20", "imaginary_wavenumber_cm⁻¹": 85}, "end": {"it_is": "an N₂ molecule", "bonds": ["N–N at 1.096 Å"], "its_anions": [{"atom": "N", "its_metals_(and_how_many_O_each_has)": "none", "Bader_charge_e": -0.01}, {"atom": "N", "its_metals_(and_how_many_O_each_has)": "none", "Bader_charge_e": -0.07}]}, "end_over_the_start_eV": {"r²SCAN": 0.33, "HSE06": 0.45, "DD-PBE0": 0.45, "HISS": 0.51, "HSE06, relaxed": 0.45}, "barrier_eV": {"r²SCAN": 1.01, "HSE06": 1.07, "DD-PBE0": 1.08, "HISS": 1.2, "HSE06, relaxed": 1.07}, "barrier's_range_across_methods": {"eV": 0.19, "percent_of_their_mean": 18}, "zero-point_change_eV": -0.02, "rates": {"100 °C": {"prefactor_THz": 20.0, "log10_of_the_rate_per_second": {"r²SCAN": -0.3, "HSE06": -1.2, "DD-PBE0": -1.3, "HISS": -2.9, "HSE06, relaxed": -1.1}, "range_in_decades": 2.6}, "250 °C": {"prefactor_THz": 19.0, "log10_of_the_rate_per_second": {"r²SCAN": 3.5, "HSE06": 2.9, "DD-PBE0": 2.8, "HISS": 1.7, "HSE06, relaxed": 3.0}, "range_in_decades": 1.9}, "400 °C": {"prefactor_THz": 18.0, "log10_of_the_rate_per_second": {"r²SCAN": 5.7, "HSE06": 5.2, "DD-PBE0": 5.2, "HISS": 4.3, "HSE06, relaxed": 5.3}, "range_in_decades": 1.4}}}], "barriers_of_the_other_hops_that_were_found,_in_r²SCAN_at_the_lower_cutoff_eV": [1.59, 2.59], "notes": ["While its hops were searched, it settled 0.20 eV under the first search's lowest form, in r²SCAN, and they start from there."]}], "note_on_the_runs": "A run of rough relaxations has up to four, with the time of all and the steps of the longest.", "run_times": ["rough r²SCAN relaxations of a search, in our DFT code, 6 runs (170 atoms): 932 to 1,775 s each on 4 vCPUs (AMD EPYC, Intel Xeon).", "rough r²SCAN bands, with their saddles and descents, in our DFT code, 16 runs (170 atoms): 235 to 11,795 s each on 4 vCPUs (AMD EPYC, AMD EPYC 9755, Intel Xeon).", "r²SCAN saddle search and single point, in our DFT code (170 atoms): 342 s on 8 vCPUs (AMD EPYC).", "single points in HSE06, DD-PBE0, HISS, with the search for lower states, in our DFT code, 2 runs (170 atoms): 39 to 42 s each on one H100.", "HSE06 saddle search and single point, in our DFT code (170 atoms): 31 s on one H100.", "r²SCAN relaxation and single point, in our DFT code (170 atoms): 211 s on 8 vCPUs (AMD EPYC).", "HSE06 relaxation and single point, in our DFT code (170 atoms): 23 s on one H100.", "the whole cell's rough r²SCAN force constants, by finite differences, in our DFT code, 2 runs (170 atoms): 201 to 222 s each on one H100."]}